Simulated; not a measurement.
{"formula": "ZrMn6GaGe5", "space_group": "P-6m2", "property": "magnetic ground state among collinear orders", "method": {"name": "r²SCAN", "program": "dft", "known_error": "On metals of V to Ni other than oxides and halides in our tests, it told rightly whether a magnet has a net moment or is an antiferromagnet in 82 of 96, made strong magnets' net moments 14% too large on average, and gave moments to 13 of 22 that have no magnetic order. Its competing phases and elements may have used any of our builds. Put on one zero, their energies agreed within 0.13 meV per atom in nine of ten, but about one magnetic run in fifty ended in another state."}, "notes": ["The moments are spins alone, and a site's is that within a sphere whose radius is about 0.4 of its atom's shortest bond.", "A label such as Ge3 counts that element's sites, in the structure's order.", "Plain r²SCAN's moments in the antiferromagnetic metals that we tested were about right where the measured ones are large, but 1 to 2 μB too high where those are about 2 μB or less. Plain r²SCAN also gives moments, small or large, to many metals that have no magnetic order."], "caution": "Some of these results are doubtful; see the notes after them.", "structure": {"cell": {"a": 5.106, "c": 8.197}, "sites": [["Zr", "1a", 0, 0, 0], ["Mn", "6n", 0.5005, 0.4995, 0.2474], ["Ga", "1d", "1/3", "2/3", 0.5], ["Ge", "1c", "1/3", "2/3", 0], ["Ge", "1e", "2/3", "1/3", 0], ["Ge", "1f", "2/3", "1/3", 0.5], ["Ge", "2g", 0, 0, 0.3387]], "relaxed_in": "r²SCAN", "starting_structure": "a guess, made by putting other elements into another crystal's structure, and relaxing or resizing it with learned potentials"}, "values": {"magnetic_order": "antiferromagnetic", "kind_of_order_is_decided_in_this_method": true, "net_moment_μB_per_formula_unit": 0.0, "site_moments_μB": {"Mn": [2.5, -2.5], "Ga": [0.11, -0.11], "Ge3": [0.17, -0.17], "Ge4": [0.16, -0.16]}, "list_of_orders": [{"order": "the ground state's order (spins opposed in none of the Mn–Mn pairs at 2.55 Å, all at 4.07 Å and none at 4.14 Å)", "energy_meV_per_magnetic_atom": -23}, {"order": "parallel spins", "energy_meV_per_magnetic_atom": 0}, {"order": "spins opposed in 1/3 of the Mn–Mn pairs at 2.55 Å, all at 4.07 Å and none at 4.14 Å", "energy_meV_per_magnetic_atom": 27}, {"order": "spins opposed in none of the Mn–Mn pairs at 2.55 Å, all at 4.07 Å and all at 4.14 Å", "energy_meV_per_magnetic_atom": 41}]}, "ground_state": {"method": "r²SCAN", "program": "dft", "energy_above_hull_meV_per_atom": 12}, "notes_on_the_results": {"notes": ["By their coarse meshes of k-points, the list's energies can be several meV off.", "Spins are parallel out to 2.55 Å, and opposed in all of the Mn–Mn pairs at 4.06 Å and in none at 4.14 Å. The spins form (001) layers 4.1 Å apart, two up and two down.", "This is the lowest state found from 20 collinear starts. The list's distances and energies, per Mn, are from rougher runs with fewer k-points, on the structure relaxed from parallel spins. With the two compared states relaxed and with the full k-points, this state lies 23 meV per Mn below parallel spins. The list leaves out further states, from +42 up."]}}